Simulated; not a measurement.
{"series": "Adsorption of AlMe3 on α-Al₂O₃(0001), beyond DFT", "what_changes": "how the surface is ended", "about": "These values are gathered from the members' own records, and the series may have further members that aren't given here. A pair of members is compared in the methods that have both. The methods disagree on it if two put it in opposite orders, each by more than any stated margin, and it's otherwise too close to tell if one is within that margin. Signs are counted likewise. A percentage is null where the mean size is within the margin. Agreement between methods doesn't show that they're right.", "quantities": [{"quantity": "adsorption energy, in eV", "methods_and_checks": ["Plane-wave PAW DFT, with one adsorbate in a periodic slab's cell. A learned potential proposed the poses, r²SCAN+rVV10 relaxed the best, and the other functionals took its lowest structure, which they relaxed again on metals and left as it was elsewhere, so another form may be lower in them. Each value is for the lowest structure found in which the adsorbate stays whole, counted from the clean slab and the free adsorbate, and is negative for binding. A member that reacted in every start, or in effect in its lowest structure, is missing. Reactions weren't searched for and no barrier was calculated, so a member with no remark on a lower product may be only metastable too. Members can also differ in their cell, as each one's coverage shows, and unlike surfaces in their slab's thickness and in how fully they're ended. The methods beyond DFT are single points on r²SCAN+rVV10's structures. The RPA takes the whole slab and PBEsol's orbitals, and rSE adds renormalised single excitations. A CCSD(T)-corrected value is RPA+rSE's on the slab, or failing that r²SCAN+rVV10's, plus CCSD(T)'s difference from it on a capped cluster."], "members": [{"member": "bare α-Al₂O₃(0001)", "note": "0.7 per nm²; Al bonded to the surface's O at 1.91 Å; counted from the monomer, though its vapour can be largely dimers; the search also met a lower product of a reaction, at -4.42 eV in r²SCAN+rVV10; in r²SCAN+rVV10 its class is unchecked against measurements; in RPA+rSE its class is unchecked against measurements", "RPA+rSE": -3.6, "RPA": -3.43, "r²SCAN+rVV10": -3.96, "rev-vdW-DF2": -3.52, "RPBE-D3": -3.42, "HSE06-D3": -4.04, "ωB97M-V": -3.85}, {"member": "fluorinated α-Al₂O₃(0001), with 15.3 bridging F per nm²", "note": "0.7 per nm²; no bond to the surface; counted from the monomer, though its vapour can be largely dimers; in r²SCAN+rVV10 its class is unchecked against measurements; in RPA+rSE its class is unchecked against measurements", "RPA+rSE": -0.33, "RPA": -0.23, "r²SCAN+rVV10": -0.4, "rev-vdW-DF2": -0.34, "RPBE-D3": -0.38, "HSE06-D3": -0.48, "ωB97M-V": -0.43}, {"member": "hydroxylated α-Al₂O₃(0001), with 15.3 bridging OH per nm²", "note": "0.7 per nm²; Al bonded to the surface's O at 1.93 Å; counted from the monomer, though its vapour can be largely dimers; in r²SCAN+rVV10 its class is unchecked against measurements; in RPA+rSE its class is unchecked against measurements", "RPA+rSE": -1.57, "RPA": -1.37, "r²SCAN+rVV10": -1.71, "rev-vdW-DF2": -1.49, "RPBE-D3": -1.49, "HSE06-D3": -1.78, "ωB97M-V": -1.71}], "agreement": {"margin": 0.05, "all methods": {"on_each_member's_sign": {"agree": 3, "disagree": 0}, "on_each_pair's_order": {"agree": 3, "disagree": 0}}, "RPA against RPA+rSE": {"on_each_member's_sign": {"agree": 3, "disagree": 0}, "on_each_pair's_order": {"agree": 3, "disagree": 0}, "mean_difference": 0.157, "mean_absolute_difference_as_percent_of_the_mean_size": 8.5, "mean_absolute_difference_in_changes_between_members_as_percent_of_their_mean_size": 3.1}, "r²SCAN+rVV10 against RPA+rSE": {"on_each_member's_sign": {"agree": 3, "disagree": 0}, "on_each_pair's_order": {"agree": 3, "disagree": 0}, "mean_difference": -0.19, "mean_absolute_difference_as_percent_of_the_mean_size": 10.4, "mean_absolute_difference_in_changes_between_members_as_percent_of_their_mean_size": 8.9}, "rev-vdW-DF2 against RPA+rSE": {"on_each_member's_sign": {"agree": 3, "disagree": 0}, "on_each_pair's_order": {"agree": 3, "disagree": 0}, "mean_difference": 0.05, "mean_absolute_difference_as_percent_of_the_mean_size": 3.1, "mean_absolute_difference_in_changes_between_members_as_percent_of_their_mean_size": 2.8}, "RPBE-D3 against RPA+rSE": {"on_each_member's_sign": {"agree": 3, "disagree": 0}, "on_each_pair's_order": {"agree": 3, "disagree": 0}, "mean_difference": 0.07, "mean_absolute_difference_as_percent_of_the_mean_size": 5.6, "mean_absolute_difference_in_changes_between_members_as_percent_of_their_mean_size": 7.0}, "HSE06-D3 against RPA+rSE": {"on_each_member's_sign": {"agree": 3, "disagree": 0}, "on_each_pair's_order": {"agree": 3, "disagree": 0}, "mean_difference": -0.267, "mean_absolute_difference_as_percent_of_the_mean_size": 14.5, "mean_absolute_difference_in_changes_between_members_as_percent_of_their_mean_size": 8.9}, "ωB97M-V against RPA+rSE": {"on_each_member's_sign": {"agree": 3, "disagree": 0}, "on_each_pair's_order": {"agree": 3, "disagree": 0}, "mean_difference": -0.163, "mean_absolute_difference_as_percent_of_the_mean_size": 8.9, "mean_absolute_difference_in_changes_between_members_as_percent_of_their_mean_size": 4.6}}}]}